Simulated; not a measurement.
{"material": "Pnma ThS₂(011) on R-3c Ba₃W₂O₉(01-12)", "family": "junctions of semiconductors and insulators", "design": {"substrate": "Ba3W2O9", "film": "ThS2", "fit": 1}, "method": "One abrupt interface between two stoichiometric slabs in vacuum, at 0 K, with the film strained to the substrate. Indices are on the axes of each space group's standard setting. Each crystal was relaxed beforehand in r²SCAN+rVV10 in VASP. The learned potential PET-MAD ranked its faces and endings, and with D3 chose the arrangement, and but for magnetic metals and some other magnets set the film's thinning and inner displacements and each slab's far face, which DFT holds as they are. r²SCAN+rVV10 in our DFT code (PAW, 480 eV, dipole correction) relaxed up to 6 Å on each side of the interface, and the same atoms of each slab alone, for up to three pairs of endings. The values are those of the pair with the highest work of separation less the cost of its two cuts, which is the potential's less what the bare slabs gain in DFT. Band edges are those of the unstrained bulk crystals in HSE06, plus any spin–orbit shift from r²SCAN in VASP, lined up by the atoms' potentials in each slab's middle, and followed to the interface along any field there.", "check_against_measurements": {"summary": "The valence offsets were compared with published measurements on 103 pairs, whatever face was measured, and the conduction offsets on 40, many of them derived from measured gaps. They were 0.91 and 0.93 eV off (root mean square). Half of the valence offsets were within 0.38 eV, but 19 missed by over 1 eV, and the worst by 3.9 eV. Sorted afterwards, those with a face that is said to be made neutral by a partly filled plane, or with a warning of a field, did no better than predicting no change, and those with a gap of over 6 eV were about 1.2 eV off. The work and the dipole are unchecked. About a fifth of the library was added after this comparison: most of its magnets, ordered alloys and semimetals, every crystal of over 24 atoms, and those with Pr, Nd or a noble gas.", "properties": {"valence offset": {"bar": "missed, with a mean error in a change of 0.92 eV, against a bar of 0.35 and 1.76 for predicting no change", "least_change_taken_as_resolved": "0.95 eV"}, "conduction offset": {"bar": "missed, with a mean error in a change of 0.70 eV, against a bar of 0.35 and 1.42 for predicting no change", "least_change_taken_as_resolved": "0.95 eV"}}}, "warnings": ["Only those faces of Ba₃W₂O₉ that have small cells were tried, so it may have one of lower energy.", "Nothing tests how far the two crystals would react in time, or whether this interface could be grown. Other faces, endings or oxygen contents can give very different values."], "caution": "Some of these results are doubtful; see the notes after them.", "substrate": {"formula": "Ba3W2O9", "space_group": "R-3c", "lattice_lengths_A": [10.1, 10.1, 13.839], "face": "(01-12)", "cells_in_the_ending": 1, "outer_planes_before_relaxing": "O₂, Ba₂O₂ at 0.9 Å, W₂O₂ at 1.6 Å, O₂ at 1.8 Å (the cut goes through a plane of O₄, and leaves it partly filled, with O₂)", "on_the_relaxed_bare_face": "each element's outermost atom lies at a depth of 0.0 Å for O, 1.0 Å for Ba and 1.3 Å for W", "hse06_gap_eV": 4.92, "r2scan_rvv10_gap_without_spin_orbit_coupling_eV": 3.89, "spin_orbit_coupling_included": true, "bare_ionisation_energy_eV": 7.13, "bare_electron_affinity_eV": 2.21}, "film": {"formula": "ThS2", "space_group": "Pnma", "lattice_lengths_A": [7.269, 4.285, 8.624], "face": "(011)", "cells_in_the_ending": 1, "outer_planes_before_relaxing": "S₂, Th₂S₂ at 1.0 Å, Th₂S₂ at 2.2 Å", "on_the_relaxed_bare_face": "each element's outermost atom lies at a depth of 0.0 Å for S and 1.1 Å for Th", "note": "The lattice lengths are the unstrained crystal's, and the bare levels the strained film's.", "hse06_gap_eV": 1.65, "r2scan_rvv10_gap_without_spin_orbit_coupling_eV": 1.3, "spin_orbit_coupling_included": true, "bare_ionisation_energy_eV": 6.17, "bare_electron_affinity_eV": 4.53}, "fit": "1 cell of ThS₂(011) on 1 of Ba₃W₂O₉(01-12), with [100] along [01-1-1], in 75.1 Å² and 184 atoms; the film is strained by +4.9% and +2.3% in the plane and −3.5% along its normal", "values": {"valence_offset_eV": 2.45, "conduction_offset_eV": -0.82, "work_of_separation_J_per_m2": 0.81, "shortest_distance_across_A": 2.38, "interface_dipole_eV": 1.49, "alignment": "straddling (type I), with the lower conduction edge in ThS₂ and the higher valence edge in ThS₂"}, "standard_errors": {}, "definitions": {"valence_offset_eV": "The film's valence edge less the substrate's.", "conduction_offset_eV": "The film's conduction edge less the substrate's.", "work_of_separation_J_per_m2": "The energy to part the interface into two relaxed slabs, with the film still strained.", "shortest_distance_across_A": "The shortest distance between an atom of the substrate and one of the film.", "interface_dipole_eV": "How far joining raises the film's levels against the substrate's, from where a common vacuum level puts them."}, "search": ["the learned potential PET-MAD, with D3's dispersion, relaxed 32 placings, and has a work of separation of 1.03 J/m² for this one", "Ba₃W₂O₉ ends, before relaxing and in one cell of its face, in O₂, Ba₂O₂ at 0.9 Å, W₂O₂ at 1.6 Å, O₂ at 1.8 Å (the cut goes through a plane of O₄, and leaves it partly filled, with O₂)", "ThS₂ ends, before relaxing and in one cell of its face, in S₂, Th₂S₂ at 1.0 Å, Th₂S₂ at 2.2 Å"], "other_endings": [], "bonding": "shortest distance across 2.38 Å (Th–O, the film's atom first); contacts within 1.17 times their covalent radii and 0.7 Å of both atoms' shortest: Th–O 4.0 per nm² at 2.38–3.06 Å, S–Ba 5.3 per nm² at 2.88–3.64 Å", "structure": {"cell_A": [[7.435, 0.0, 0.0], [0.0, 10.1, 0.0], [0.0, 0.0, 57.6]], "symbols": "O O Ba Ba O O W W O O O O Ba Ba O O O O O O W W O O Ba Ba O O O O Ba Ba O O W W O O O O Ba Ba O O O O O O W W O O Ba Ba O O O O Ba Ba O O W W O O O O Ba Ba O O O O O O W W O O Ba Ba O O O O Ba Ba O O W W O O O O Ba Ba O O O O O O W W O O Ba Ba O O S S S S Th Th Th Th S S S S S S S S Th Th Th Th S S S S S S S S Th Th Th Th S S S S S S S S Th Th Th Th S S S S S S S S Th Th Th Th S S S S S S S S Th Th Th Th S S S S", "substrate_atoms": 112, "positions_from_the_learned_potential_A": [[0.38, 1.06, 6.88], [4.1, 3.99, 6.88], [1.54, 3.4, 7.87], [5.26, 1.65, 7.88], [1.57, 8.51, 7.68], [5.29, 6.64, 7.68], [1.0, 0.01, 8.21], [4.71, 5.04, 8.21], [2.64, 0.84, 8.47], [6.36, 4.21, 8.47], [6.58, 9.45, 8.66], [2.86, 5.7, 8.67], [0.08, 6.86, 9.44], [3.8, 8.3, 9.44], [0.16, 1.53, 9.53], [3.87, 3.52, 9.53], [4.88, 5.76, 10.21], [1.16, 9.39, 10.21], [1.38, 4.23, 10.38], [5.1, 0.82, 10.38], [3.0, 5.03, 10.64], [6.72, 0.03, 10.64], [2.52, 6.69, 11.2], [6.23, 8.46, 11.19], [2.44, 1.63, 11.24], [6.16, 3.42, 11.24], [3.62, 4.26, 12.15], [7.34, 0.79, 12.15], [7.29, 5.86, 12.29], [3.57, 9.29, 12.29], [1.03, 8.43, 13.14], [4.75, 6.72, 13.14], [0.97, 3.41, 13.18], [4.69, 1.64, 13.18], [0.49, 5.05, 13.78], [4.21, 0.0, 13.78], [2.08, 5.88, 14.05], [5.8, 9.27, 14.05], [6.01, 4.31, 14.14], [2.3, 0.74, 14.14], [7.01, 1.72, 14.93], [3.3, 3.33, 14.93], [7.01, 6.52, 14.93], [3.3, 8.63, 14.93], [4.3, 0.74, 15.72], [0.58, 4.31, 15.72], [0.8, 9.27, 15.81], [4.51, 5.88, 15.81], [2.39, 0.0, 16.08], [6.11, 5.05, 16.08], [1.9, 1.64, 16.68], [5.62, 3.41, 16.68], [1.84, 6.72, 16.72], [5.56, 8.43, 16.72], [3.02, 9.29, 17.57], [6.74, 5.86, 17.57], [6.71, 0.81, 17.72], [2.99, 4.24, 17.72], [0.46, 3.38, 18.57], [4.18, 1.67, 18.57], [0.4, 8.46, 18.61], [4.12, 6.69, 18.61], [7.35, 0.0, 19.21], [3.63, 5.05, 19.21], [1.5, 0.83, 19.48], [5.22, 4.22, 19.48], [5.44, 9.36, 19.57], [1.72, 5.79, 19.57], [6.44, 6.77, 20.36], [2.72, 8.38, 20.36], [6.44, 1.47, 20.36], [2.72, 3.58, 20.36], [3.72, 5.79, 21.15], [0.0, 9.36, 21.15], [0.22, 4.22, 21.24], [3.94, 0.83, 21.24], [1.81, 5.05, 21.51], [5.53, 0.0, 21.51], [1.33, 6.69, 22.11], [5.04, 8.46, 22.11], [1.27, 1.67, 22.15], [4.99, 3.38, 22.15], [2.44, 4.24, 23.02], [6.21, 0.79, 23.0], [6.0, 5.78, 23.27], [2.39, 9.4, 23.16], [7.35, 8.49, 23.94], [3.57, 6.73, 24.0], [7.09, 3.37, 24.27], [3.56, 1.69, 24.09], [6.61, 5.04, 24.79], [3.12, 0.02, 24.65], [0.84, 5.76, 24.94], [4.73, 9.32, 24.84], [4.71, 4.35, 25.29], [1.24, 0.87, 25.23], [5.91, 1.84, 26.13], [2.2, 3.38, 25.72], [5.86, 6.6, 25.88], [2.22, 8.67, 25.73], [3.33, 0.71, 26.59], [6.68, 4.39, 26.79], [7.27, 9.48, 26.86], [3.44, 6.16, 26.82], [1.49, 0.13, 27.09], [4.91, 5.17, 27.24], [1.09, 1.65, 27.88], [4.01, 3.74, 27.98], [0.74, 6.89, 27.28], [4.75, 8.57, 27.39], [2.18, 9.01, 28.4], [5.56, 6.13, 28.62], [0.46, 3.85, 50.72], [5.33, 8.91, 50.72], [2.22, 0.95, 50.23], [3.58, 6.0, 50.22], [6.32, 6.08, 49.6], [6.91, 1.04, 49.6], [2.6, 3.59, 49.02], [3.19, 8.64, 49.02], [0.3, 8.54, 48.8], [5.5, 3.49, 48.79], [0.99, 5.41, 47.65], [4.8, 0.37, 47.65], [0.77, 1.82, 47.21], [5.03, 6.88, 47.21], [2.19, 8.78, 46.32], [3.61, 3.73, 46.32], [6.46, 4.1, 46.03], [6.77, 9.15, 46.03], [2.93, 1.16, 45.24], [2.86, 6.21, 45.24], [7.43, 6.66, 45.0], [5.8, 1.61, 45.0], [1.24, 3.47, 44.09], [4.55, 8.53, 44.09], [0.83, 9.93, 43.52], [4.96, 4.88, 43.52], [2.09, 6.76, 42.61], [3.7, 1.7, 42.61], [6.58, 2.15, 42.37], [6.65, 7.2, 42.37], [2.93, 9.26, 41.53], [2.86, 4.21, 41.54], [7.43, 4.66, 41.3], [5.8, 9.71, 41.3], [1.24, 1.47, 40.39], [4.55, 6.53, 40.39], [0.83, 7.93, 39.81], [4.96, 2.88, 39.81], [2.09, 4.76, 38.91], [3.7, 9.8, 38.9], [6.58, 0.15, 38.66], [6.65, 5.2, 38.67], [2.93, 7.26, 37.83], [2.86, 2.21, 37.83], [7.43, 2.66, 37.59], [5.8, 7.71, 37.59], [1.24, 9.57, 36.68], [4.55, 4.53, 36.69], [0.83, 5.93, 36.11], [4.96, 0.88, 36.11], [2.09, 2.76, 35.21], [3.7, 7.8, 35.2], [6.58, 8.25, 34.96], [6.65, 3.2, 34.96], [2.99, 5.28, 34.12], [2.81, 0.26, 34.16], [7.4, 0.64, 33.98], [5.85, 5.71, 33.91], [1.27, 7.63, 33.01], [4.53, 2.55, 32.97], [0.96, 4.02, 32.62], [4.75, 9.06, 32.57], [1.89, 0.92, 31.4], [3.94, 5.87, 31.42], [6.74, 5.87, 31.18], [6.48, 0.88, 31.35], [3.41, 3.28, 30.3], [2.51, 8.43, 30.58], [7.15, 8.49, 30.1], [6.18, 3.36, 30.09], [1.58, 5.49, 29.66], [4.42, 0.65, 29.57]], "relaxed_positions_A": [[0.38, 1.06, 6.88], [4.1, 3.99, 6.88], [1.54, 3.4, 7.87], [5.26, 1.65, 7.88], [1.57, 8.51, 7.68], [5.29, 6.64, 7.68], [1.0, 0.01, 8.21], [4.71, 5.04, 8.21], [2.64, 0.84, 8.47], [6.36, 4.21, 8.47], [6.58, 9.45, 8.66], [2.86, 5.7, 8.67], [0.08, 6.86, 9.44], [3.8, 8.3, 9.44], [0.16, 1.53, 9.53], [3.87, 3.52, 9.53], [4.88, 5.76, 10.21], [1.16, 9.39, 10.21], [1.38, 4.23, 10.38], [5.1, 0.82, 10.38], [3.0, 5.03, 10.64], [6.72, 0.03, 10.64], [2.52, 6.69, 11.2], [6.23, 8.46, 11.19], [2.44, 1.63, 11.24], [6.16, 3.42, 11.24], [3.62, 4.26, 12.15], [7.34, 0.79, 12.15], [7.29, 5.86, 12.29], [3.57, 9.29, 12.29], [1.03, 8.43, 13.14], [4.75, 6.72, 13.14], [0.97, 3.41, 13.18], [4.69, 1.64, 13.18], [0.49, 5.05, 13.78], [4.21, 0.0, 13.78], [2.08, 5.88, 14.05], [5.8, 9.27, 14.05], [6.01, 4.31, 14.14], [2.3, 0.74, 14.14], [7.01, 1.72, 14.93], [3.3, 3.33, 14.93], [7.01, 6.52, 14.93], [3.3, 8.63, 14.93], [4.3, 0.74, 15.72], [0.58, 4.31, 15.72], [0.8, 9.27, 15.81], [4.51, 5.88, 15.81], [2.39, 0.0, 16.08], [6.11, 5.05, 16.08], [1.9, 1.64, 16.68], [5.62, 3.41, 16.68], [1.84, 6.72, 16.72], [5.56, 8.43, 16.72], [3.02, 9.29, 17.57], [6.74, 5.86, 17.57], [6.71, 0.81, 17.72], [2.99, 4.24, 17.72], [0.46, 3.38, 18.57], [4.18, 1.67, 18.57], [0.4, 8.46, 18.61], [4.12, 6.69, 18.61], [7.35, 0.0, 19.21], [3.63, 5.05, 19.21], [1.5, 0.83, 19.48], [5.22, 4.22, 19.48], [5.44, 9.36, 19.57], [1.72, 5.79, 19.57], [6.44, 6.77, 20.36], [2.72, 8.38, 20.36], [6.44, 1.47, 20.36], [2.72, 3.58, 20.36], [3.72, 5.79, 21.15], [0.0, 9.36, 21.15], [0.22, 4.22, 21.24], [3.94, 0.83, 21.24], [1.81, 5.05, 21.51], [5.53, 0.0, 21.51], [1.33, 6.69, 22.11], [5.04, 8.46, 22.11], [1.27, 1.67, 22.15], [4.99, 3.38, 22.15], [2.43, 4.24, 23.0], [6.2, 0.8, 22.97], [6.02, 5.76, 23.19], [2.41, 9.38, 23.12], [7.34, 8.54, 24.02], [3.58, 6.74, 24.04], [7.07, 3.37, 24.26], [3.55, 1.7, 24.02], [6.63, 5.07, 24.74], [3.13, 0.04, 24.6], [0.87, 5.77, 24.9], [4.74, 9.33, 24.82], [4.71, 4.38, 25.25], [1.26, 0.85, 25.14], [5.91, 1.88, 26.28], [2.19, 3.37, 25.73], [5.88, 6.62, 25.78], [2.23, 8.69, 25.7], [3.32, 0.74, 26.55], [6.68, 4.41, 26.74], [7.26, 9.48, 26.79], [3.43, 6.16, 26.75], [1.49, 0.12, 27.04], [4.9, 5.17, 27.19], [1.03, 1.67, 27.76], [4.04, 3.76, 27.96], [0.74, 6.87, 27.3], [4.75, 8.57, 27.41], [2.16, 9.06, 28.36], [5.57, 6.17, 28.51], [0.52, 3.91, 50.8], [5.4, 8.97, 50.8], [2.28, 1.01, 50.3], [3.65, 6.06, 50.3], [6.39, 6.13, 49.68], [6.97, 1.09, 49.68], [2.67, 3.65, 49.1], [3.26, 8.7, 49.1], [0.37, 8.6, 48.88], [5.56, 3.54, 48.87], [1.06, 5.46, 47.73], [4.86, 0.42, 47.73], [0.83, 1.88, 47.28], [5.09, 6.94, 47.29], [2.25, 8.83, 46.4], [3.67, 3.78, 46.39], [6.52, 4.15, 46.11], [6.83, 9.21, 46.11], [3.0, 1.22, 45.32], [2.93, 6.27, 45.32], [7.49, 6.71, 45.08], [5.87, 1.66, 45.08], [1.31, 3.53, 44.17], [4.62, 8.58, 44.17], [0.89, 9.99, 43.59], [5.03, 4.94, 43.6], [2.15, 6.81, 42.69], [3.77, 1.76, 42.69], [6.64, 2.2, 42.45], [6.71, 7.25, 42.45], [3.0, 9.32, 41.61], [2.93, 4.27, 41.61], [7.49, 4.71, 41.38], [5.87, 9.76, 41.38], [1.31, 1.53, 40.47], [4.62, 6.58, 40.47], [0.89, 7.99, 39.89], [5.03, 2.94, 39.89], [2.15, 4.81, 38.99], [3.77, 9.86, 38.98], [6.64, 0.2, 38.74], [6.71, 5.25, 38.75], [3.0, 7.32, 37.91], [2.93, 2.27, 37.91], [7.49, 2.71, 37.67], [5.87, 7.76, 37.67], [1.31, 9.63, 36.76], [4.62, 4.58, 36.76], [0.89, 5.99, 36.19], [5.03, 0.94, 36.19], [2.15, 2.81, 35.28], [3.77, 7.86, 35.28], [6.64, 8.3, 35.04], [6.71, 3.25, 35.04], [3.06, 5.36, 34.17], [2.87, 0.35, 34.21], [7.45, 0.69, 33.99], [5.92, 5.75, 33.97], [1.33, 7.65, 33.04], [4.57, 2.57, 33.01], [1.07, 4.06, 32.65], [4.78, 9.12, 32.59], [1.9, 0.95, 31.39], [4.03, 5.94, 31.44], [6.84, 5.87, 31.28], [6.49, 0.91, 31.37], [3.41, 3.32, 30.39], [2.56, 8.46, 30.63], [7.19, 8.48, 30.11], [6.2, 3.4, 30.13], [1.66, 5.52, 29.67], [4.46, 0.7, 29.53]], "largest_force_eV_per_A": 0.077}, "notes_on_the_results": {"warnings": ["Ba₃W₂O₉'s bare levels, and so the dipole, are those of its partly filled plane, and may be far from a real surface's. So may the line-up, where the crystals hardly bond."]}, "run_times": ["structure search with the learned potential PET-MAD and D3 (184 atoms): 345 s on 16 vCPUs (AMD EPYC).", "r²SCAN+rVV10 potentials and edges of a bulk crystal in our DFT code, 2 runs (12 to 28 atoms): 7 to 11 s each on 16 vCPUs (AMD EPYC, Intel Xeon).", "HSE06 band edges of a bulk crystal in our DFT code (28 atoms): 9 s on 60 vCPUs (AMD EPYC).", "HSE06 band edges of a bulk crystal in our DFT code (12 atoms): 9 s on 16 vCPUs (AMD EPYC).", "r²SCAN+rVV10 relaxation of a slab in our DFT code, 3 runs (72 to 184 atoms): 69 to 980 s each on 16 vCPUs (AMD EPYC).", "r²SCAN+rVV10 single point of a slab in our DFT code, 3 runs (72 to 184 atoms): 33 to 381 s each on 16 vCPUs (AMD EPYC, Intel Xeon)."]}